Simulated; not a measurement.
{"series": "Single impacts of Ar on bare Mo(110), along the normal, aimed at point 1 of an evenly scattered sequence", "what_changes": "the impact's energy", "about": "These values are gathered from the members' own records, and the series may have further members that aren't given here. A pair of members is compared in the methods that have both. The methods disagree on it if two put it in opposite orders, each by more than any stated margin, and it's otherwise too close to tell if one is within that margin. Signs are counted likewise. A percentage is null where the mean size is within the margin. Agreement between methods doesn't show that they're right.", "quantities": [{"quantity": "the share of its energy that the projectile takes away, in %", "methods_and_checks": ["Each value is from one trajectory of a neutral atom into a slab at rest, by Born–Oppenheimer dynamics in VASP in the functional that is named. In r²SCAN this method passed our check against measured scattering and trapping of noble gases on Pt and W, which doesn't test damage or sputtering. The periodic cells are small, which can change what leaves and the damage. Such cells were tested against much larger ones with Ar, on a learned potential. Where either cell lost an atom off its top, both lost as many in about 70%. The counts of broken bonds differed by 28% of their mean. Bonds are judged by distance."], "members": [{"member": "15 eV", "note": "In r²SCAN: The Ar is reflected, and keeps 6.43 eV (42.9% of its energy). Nothing else leaves within 316 fs. No bond is left broken or new.", "r²SCAN": 42.9}, {"member": "25 eV", "note": "In r²SCAN: The Ar is reflected, and keeps 9.30 eV (37.2% of its energy). Nothing else leaves within 349 fs. No bond is left broken or new.", "r²SCAN": 37.2}, {"member": "35 eV", "note": "In r²SCAN: The Ar is reflected, and keeps 10.30 eV (29.4% of its energy). Nothing else leaves within 197 fs. No bond is left broken or new.", "r²SCAN": 29.4}, {"member": "50 eV", "note": "In r²SCAN: The Ar is reflected, and keeps 7.88 eV (15.8% of its energy). Nothing else leaves within 473 fs. Once relaxed, atoms of the slab that have moved by over 1 Å: 2 Mo (the deepest began level with the host's top), of which 1 took a like atom's place. The furthest move is 2.95 Å. Bonds between its remaining atoms that are broken: 12 Mo–Mo. New ones: 6 Mo–Mo (2.61 to 3.11 Å).", "r²SCAN": 15.8}, {"member": "75 eV", "note": "In r²SCAN: The Ar is reflected, and keeps 2.37 eV (3.2% of its energy). Nothing else leaves within 392 fs. Once relaxed, atoms of the slab that have moved by over 1 Å: 6 Mo (the deepest began level with the host's top), of which 3 took a like atom's place. The furthest move is 2.80 Å. Bonds between its remaining atoms that are broken: 33 Mo–Mo. New ones: 16 Mo–Mo (2.51 to 3.13 Å). Its own record lists a doubt.", "r²SCAN": 3.2}]}, {"quantity": "the projectile's greatest depth beneath the host's highest atom, in Å", "methods_and_checks": ["Each value is from one trajectory of a neutral atom into a slab at rest, by Born–Oppenheimer dynamics in VASP in the functional that is named. In r²SCAN this method passed our check against measured scattering and trapping of noble gases on Pt and W, which doesn't test damage or sputtering."], "members": [{"member": "15 eV", "r²SCAN": -1.24}, {"member": "25 eV", "r²SCAN": -1.0}, {"member": "35 eV", "r²SCAN": -0.79}, {"member": "50 eV", "r²SCAN": -0.5}, {"member": "75 eV", "note": "Its own record lists a doubt.", "r²SCAN": 0.81}]}, {"quantity": "the greatest kinetic energy of any of the slab's atoms, in eV", "methods_and_checks": ["Each value is from one trajectory of a neutral atom into a slab at rest, by Born–Oppenheimer dynamics in VASP in the functional that is named. In r²SCAN this method passed our check against measured scattering and trapping of noble gases on Pt and W, which doesn't test damage or sputtering."], "members": [{"member": "15 eV", "r²SCAN": 5.72}, {"member": "25 eV", "r²SCAN": 9.57}, {"member": "35 eV", "r²SCAN": 13.01}, {"member": "50 eV", "r²SCAN": 17.5}, {"member": "75 eV", "note": "Its own record lists a doubt.", "r²SCAN": 23.69}]}, {"quantity": "the potential energy at the step with the greatest force on the projectile, in eV", "methods_and_checks": ["Single points in VASP on structures from one r²SCAN trajectory for each member, counted from the slab at rest and the projectile far away. All the methods share those structures, and what an impact leaves is partly chance, so their agreement doesn't make a jump between members a trend. No such energy has been checked against a measurement."], "members": [{"member": "15 eV", "r²SCAN": 9.68, "r²SCAN+rVV10": 9.47, "PBEsol": 8.89, "RPBE": 10.3}, {"member": "25 eV", "r²SCAN": 14.7, "r²SCAN+rVV10": 14.49, "PBEsol": 13.74, "RPBE": 15.34}, {"member": "35 eV", "r²SCAN": 19.23, "r²SCAN+rVV10": 19.02, "PBEsol": 18.16, "RPBE": 19.89}, {"member": "50 eV", "r²SCAN": 25.2, "r²SCAN+rVV10": 25.0, "PBEsol": 24.03, "RPBE": 25.9}, {"member": "75 eV", "note": "Its own record lists a doubt.", "r²SCAN": 33.66, "r²SCAN+rVV10": 33.46, "PBEsol": 32.42, "RPBE": 34.36}], "agreement": {"margin": 0.2, "all methods": {"on_each_member's_sign": {"agree": 5, "disagree": 0}, "on_each_pair's_order": {"agree": 10, "disagree": 0}}, "r²SCAN+rVV10 against r²SCAN": {"on_each_member's_sign": {"agree": 5, "disagree": 0}, "on_each_pair's_order": {"agree": 10, "disagree": 0}, "mean_difference": -0.206, "mean_absolute_difference_as_percent_of_the_mean_size": 1.0, "mean_absolute_difference_in_changes_between_members_as_percent_of_their_mean_size": 0.1}, "PBEsol against r²SCAN": {"on_each_member's_sign": {"agree": 5, "disagree": 0}, "on_each_pair's_order": {"agree": 10, "disagree": 0}, "mean_difference": -1.05, "mean_absolute_difference_as_percent_of_the_mean_size": 5.1, "mean_absolute_difference_in_changes_between_members_as_percent_of_their_mean_size": 1.9}, "RPBE against r²SCAN": {"on_each_member's_sign": {"agree": 5, "disagree": 0}, "on_each_pair's_order": {"agree": 10, "disagree": 0}, "mean_difference": 0.664, "mean_absolute_difference_as_percent_of_the_mean_size": 3.2, "mean_absolute_difference_in_changes_between_members_as_percent_of_their_mean_size": 0.4}}}, {"quantity": "the lasting energy of the relaxed slab and of all that left it, in eV", "methods_and_checks": ["Single points in VASP on structures from one r²SCAN trajectory for each member, counted from the slab at rest and the projectile far away. All the methods share those structures, and what an impact leaves is partly chance, so their agreement doesn't make a jump between members a trend. No such energy has been checked against a measurement. The periodic cells are small, which can change what leaves and the damage. Such cells were tested against much larger ones with Ar, on a learned potential. Where either cell lost an atom off its top, both lost as many in about 70%. The counts of broken bonds differed by 28% of their mean. Bonds are judged by distance."], "members": [{"member": "15 eV", "note": "No bond is left broken or new."}, {"member": "25 eV", "note": "No bond is left broken or new."}, {"member": "35 eV", "note": "No bond is left broken or new."}, {"member": "50 eV", "note": "One k-point couples the damage to its periodic images, so each method's value includes +0.48 eV, by which a shifted 2×2 mesh changes r²SCAN's on the same structures.", "r²SCAN": 2.97, "r²SCAN+rVV10": 3.07, "PBEsol": 3.05, "RPBE": 2.79}, {"member": "75 eV", "note": "One k-point couples the damage to its periodic images, so each method's value includes +0.53 eV, by which a shifted 2×2 mesh changes r²SCAN's on the same structures. Its own record lists a doubt.", "r²SCAN": 8.28, "r²SCAN+rVV10": 8.58, "PBEsol": 8.47, "RPBE": 7.5}], "agreement": {"margin": 0.3, "all methods": {"on_each_member's_sign": {"agree": 2, "disagree": 0}, "on_each_pair's_order": {"agree": 1, "disagree": 0}}, "r²SCAN+rVV10 against r²SCAN": {"on_each_member's_sign": {"agree": 2, "disagree": 0}, "on_each_pair's_order": {"agree": 1, "disagree": 0}, "mean_difference": 0.2, "mean_absolute_difference_as_percent_of_the_mean_size": 3.6, "mean_absolute_difference_in_changes_between_members_as_percent_of_their_mean_size": 3.8}, "PBEsol against r²SCAN": {"on_each_member's_sign": {"agree": 2, "disagree": 0}, "on_each_pair's_order": {"agree": 1, "disagree": 0}, "mean_difference": 0.135, "mean_absolute_difference_as_percent_of_the_mean_size": 2.4, "mean_absolute_difference_in_changes_between_members_as_percent_of_their_mean_size": 2.1}, "RPBE against r²SCAN": {"on_each_member's_sign": {"agree": 2, "disagree": 0}, "on_each_pair's_order": {"agree": 1, "disagree": 0}, "mean_difference": -0.48, "mean_absolute_difference_as_percent_of_the_mean_size": 8.5, "mean_absolute_difference_in_changes_between_members_as_percent_of_their_mean_size": 11.3}}}]}